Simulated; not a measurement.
{"property": "nucleation of a metal on a surface: a small cluster, flat against heaped", "metal": "Re", "atoms": 3, "substrate": "bare WC(0001), ending in W", "series": ["Re clusters on bare WC(0001), ending in W, by the number of atoms", "Clusters of 3 atoms on bare WC(0001), ending in W, by the metal", "Clusters of 3 Re atoms, by the substrate"], "slab": "The slab was cut from the bulk crystal, with 7 atomic layers, and W outermost on both sides. The lowest 3 are held at the bulk's places. Its cell has 84 atoms.", "method": "Plane-wave PAW DFT, with a dipole correction, a 3×3 k-mesh and 0.15 eV of Gaussian smearing, from which the energies are extrapolated to none. r²SCAN+rVV10 (cutoff 450 eV) chose the structures. RPBE (420 eV) and PBEsol (420 eV) relaxed those again wherever they give a value, with no wider search. All are on r²SCAN+rVV10's lattice. In the DFT code each final energy had a search for lower electronic states with collinear spins, which doesn't try every magnetic order. There is no spin–orbit, zero-point or thermal term, and no vibrations were calculated. The free atom is in each method's lowest state, which needn't be the real atom's.", "search": "The learned potentials PET-MAD-S v1.6.0 and PET-OMat-S v1.0.0 (with D3) and a third one relaxed 370 random, grown and altered starts, and any that split or came within 4.3 Å of its periodic image was dropped. r²SCAN+rVV10 at 450 eV on a 2×2 k-mesh shifted off Γ began to relax 10 of their low structures, and went on with 2, of which 2 had the full settings. A potential also chose some of the relaxations' steps, but every structure here ends on DFT's own forces (at most 0.06 eV/Å, or 0.08 in the other relaxed methods).", "definitions": "A cluster is heaped if an atom sits on top of others, or stands over 1.2 Å above one and clearly further from the slab, so an upright one counts. Any other is called flat, and can be tilted, puckered or even three-dimensional. Either may be a saddle. One under which a bond of the slab has parted counts apart, as reacted. Reactions, alloying and defects weren't searched for. But for their difference, the energies are of the lower of flat and heaped, and a positive binding is a gain.", "known_errors": "This method missed our own marks against measurements. In r²SCAN+rVV10, dimers' binding on metals had a median error of 47% (0.09 eV; always guessing the measured median gives 34%), too strong in 6 of 14, with the right sign in 10 of 11 changes over 0.1 eV. Lone atoms' binding, nearly all on metals, had a median error of 26% (0.53 eV; always guessing the measured median gives 15%), too strong in 21 of 26, with the right sign in 48 of 62 changes over 0.1 eV. Whether the flat cluster of six is the lower gave the observed wetting in 50 of 59 pairs, and wrongly said 'wets' in 9 and 'does not wet' in 0, while guessing that metals alone are wetted gets 50. No nitride, silica or passivated face was among these. A search of twice the effort from another seed, on 25 random pairs of this sort, ended over 0.1 eV lower for 8 of 129 structures and as much higher for 1 (by at most 1.2 eV, or 11% of that one's binding against free atoms). It found 6 forms that the first hadn't, and missed 3. With a denser mesh (and a metal one layer thicker) or a wider sheet, the binding per atom of 12 clusters of four against free atoms moved by at most 0.09 eV (2%). Heaped less flat moved by at most 0.11 eV (10% of its mean size), but for one case whose new search missed the lowest heap, by 2.0 eV.", "energies_eV": {"heaped less flat, for the whole cluster (positive if flat is lower)": {"r²SCAN+rVV10": 3.12, "RPBE": 2.66, "PBEsol": 3.17}, "binding per atom, against lone adatoms": {"r²SCAN+rVV10": 0.21, "RPBE": 0.09, "PBEsol": 0.21}, "binding of the last atom, against a lone adatom": {"r²SCAN+rVV10": 0.68, "RPBE": 0.42, "PBEsol": 0.64}, "energy per atom over the bulk metal": {"r²SCAN+rVV10": 1.48, "RPBE": 1.34, "PBEsol": 1.5}, "binding per atom, against free atoms": {"r²SCAN+rVV10": 6.48, "RPBE": 5.71, "PBEsol": 7.28}}, "agreement_on_the_sign": {"heaped less flat, for the whole cluster (positive if flat is lower)": "all 3 methods agree", "binding per atom, against lone adatoms": "all 3 methods agree"}, "structures_in_r²SCAN+rVV10": {"surface_cell_ang": [[10.07, 0.0], [-5.04, 8.72]], "flat": {"shape": "planar", "raised_atoms": 0, "distances_between_neighbours_ang": [2.62, 2.62, 2.62], "each_atom's_nearest_in_the_slab_ang": ["W 2.52, W 2.52, W 2.68", "W 2.52, W 2.52, W 2.68", "W 2.52, W 2.52, W 2.69"], "heights_over_the_clean_slab's_highest_atom_but_H_ang": [1.97, 1.97, 1.97], "largest_move_of_a_slab_atom_but_H_ang": 0.04, "bader_charge_e": -1.12, "atoms'_Hirshfeld_moments_muB": [0.6, 0.6, 0.6], "moment_of_the_cell_muB": 2.6, "work_function_eV": 4.25, "binding_within_the_cluster_lifted_off_and_frozen_eV": 4.82, "binding_of_that_frozen_cluster_to_the_slab_eV": 14.62, "distance_to_its_periodic_image_ang": 7.9, "atoms_from_its_middle_ang": ["Re 0.76 -1.31 0.00", "Re -1.51 0.00 0.00", "Re 0.76 1.31 0.00"], "nearest_slab_atoms_ang": ["W -0.85 -1.47 -1.93", "W 1.70 0.00 -1.93", "W -0.85 1.47 -1.93", "W -3.37 0.00 -1.94", "W 1.69 -2.92 -1.94", "W 1.69 2.92 -1.94", "C -1.69 0.00 -3.35", "C 0.85 -1.47 -3.35", "C 0.85 1.47 -3.35"]}, "heaped": {"shape": "planar", "raised_atoms": 1, "distances_between_neighbours_ang": [2.34, 2.36, 2.85], "each_atom's_nearest_in_the_slab_ang": ["W 2.42, W 2.68, W 2.69", "W 2.46, W 2.65, W 2.65", "W 3.85"], "heights_over_the_clean_slab's_highest_atom_but_H_ang": [1.95, 1.93, 3.81], "largest_move_of_a_slab_atom_but_H_ang": 0.07, "bader_charge_e": -0.77, "atoms'_Hirshfeld_moments_muB": [-0.4, -0.6, 1.8], "moment_of_the_cell_muB": 0.7, "work_function_eV": 4.27, "binding_within_the_cluster_lifted_off_and_frozen_eV": 6.06, "binding_of_that_frozen_cluster_to_the_slab_eV": 10.26, "distance_to_its_periodic_image_ang": 7.2, "atoms_from_its_middle_ang": ["Re -1.42 0.00 -0.61", "Re 1.43 0.00 -0.63", "Re -0.01 0.00 1.25"], "nearest_slab_atoms_ang": ["W -0.04 0.00 -2.60", "W 2.52 -1.50 -2.52", "W 2.52 1.50 -2.52", "W -2.57 -1.49 -2.52", "W -2.57 1.50 -2.52", "C 1.71 0.00 -3.94"]}}, "lone_adatom": {"binding_against_the_free_atom_eV": {"r²SCAN+rVV10": 6.27, "RPBE": 5.61, "PBEsol": 7.07}, "in_r²SCAN+rVV10": {"each_atom's_nearest_in_the_slab_ang": ["W 2.47, W 2.47, W 2.47"], "heights_over_the_clean_slab's_highest_atom_but_H_ang": [1.85], "largest_move_of_a_slab_atom_but_H_ang": 0.05, "bader_charge_e": -0.56, "atoms'_Hirshfeld_moments_muB": [0.0], "moment_of_the_cell_muB": 0.0, "work_function_eV": 4.41}}, "free_atom's_unpaired_electrons": {"r²SCAN+rVV10": 5.0, "RPBE": 5.0, "PBEsol": 5.0}, "bulk_metal_cohesive_energy_eV": {"r²SCAN+rVV10": 7.96, "RPBE": 7.04, "PBEsol": 8.79}, "clean_slab_in_r²SCAN+rVV10": {"work_function_eV": 5.18}, "other_runs": "Those of the lone adatom, the clean slab and the other references are in this pair's record of two atoms, and each smaller cluster's in its own.", "run_times": ["relaxations with a learned potential, and not DFT, 3 runs (87 atoms): 1 to 20 s each on one shared H100.", "search for a cluster's structures on the learned potential PET-MAD-S v1.6.0 (87 atoms): 355 s on 8 vCPUs (Intel Xeon).", "search for a cluster's structures on the learned potential PET-OMat-S v1.0.0 (87 atoms): 260 s on 8 vCPUs (AMD EPYC).", "r²SCAN+rVV10 points of a first look at a cluster, in the DFT code, 5 runs (87 atoms): 12 to 15 s each on one H100.", "r²SCAN+rVV10 points of a first look at a cluster (first steps chosen on PET-MAD-S v1.6.0, corrected to them), in the DFT code, 3 runs (87 atoms): 21 to 34 s each on one H100.", "r²SCAN+rVV10 points of a first look at a cluster (first steps chosen on PET-OMat-S v1.0.0, corrected to them), in the DFT code, 2 runs (87 atoms): 19 to 20 s each on one H100.", "r²SCAN+rVV10 points that relax a cluster, with the search for lower states (first steps chosen on PET-MAD-S v1.6.0, corrected to them), in the DFT code (87 atoms): 41 s on one H100.", "r²SCAN+rVV10 points that relax a cluster, with the search for lower states, in the DFT code (87 atoms): 39 s on one H100.", "RPBE points that relax a cluster, with the search for lower states (first steps chosen on PET-MAD-S v1.6.0, corrected to them), in the DFT code (87 atoms): 38 s on one H100.", "PBEsol points that relax a cluster, with the search for lower states (first steps chosen on PET-MAD-S v1.6.0, corrected to them), in the DFT code (87 atoms): 36 s on one H100.", "r²SCAN+rVV10 single points of a cluster lifted off its slab, with the search for lower states, in the DFT code, 2 runs (3 atoms): 19 to 23 s each on one H100.", "RPBE points that relax a cluster, with the search for lower states, in the DFT code (87 atoms): 37 s on one H100.", "PBEsol points that relax a cluster, with the search for lower states, in the DFT code (87 atoms): 30 s on one H100."]}